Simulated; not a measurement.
{"material": "amorphous Mn₃₉Co₃₄B₂₇", "family": "amorphous alloys with manganese", "design": {"base": "Mn", "second": "Co", "second_percent": 34, "third": "B", "third_percent": 27, "fourth": null, "fourth_percent": 0}, "nominal_atomic_percent": {"B": 27.0, "Co": 34.0, "Mn": 39.0}, "method": "One cell of this glass, which learned potentials quenched from the melt and DFT then relaxed. One cell's values scatter about the glass's. So fast a quench leaves more disorder than a real glass has, and the composition may really crystallise or unmix. VASP then calculated the cells in r²SCAN at one k-point, with collinear spin from a ferromagnetic start. A cell counts as relaxed if no force is over 0.15 eV/Å. A learned potential proposes how the ions follow a strain, and directions in which it slides are pinned. That can leave one cell's modulus a fifth too high. The moduli are Voigt's averages, an upper bound. Neighbours are counted within the mean of their solid-angle shells (but within 0.4 Å of the sum of their covalent radii for a pair of B or P with B, Si, P or Ge), and their means are over the atoms. The mean bond length averages each kind of bond's median. The formation energy is from the elements' crystals and molecules, whose runs had their own cutoff and k-meshes, with no correction. Manganese's is antiferromagnetic γ-Mn, which r²SCAN put 0.12 eV per atom below the one collinear state that was tried of its real form, α-Mn.", "check_against_measurements": {"summary": "No magnetisation of this sort of alloy was compared with measurement. The spins were held collinear, and each calculation started from a ferromagnet. No other arrangement was tried, so this may not be even the calculation's own lowest state. A real alloy of this sort may be non-collinear, a spin glass or not ferromagnetic at all, so its magnetisation may be far lower, and its density and stiffness may differ with that.", "properties": {}}, "caution": "Some of these results are doubtful; see the notes after them.", "atoms_in_the_cell": {"B": 27, "Co": 34, "Mn": 39}, "density_g_per_cm3": 7.055, "mean_coordination": 11.76, "mean_bond_length_angstrom": 2.45, "formation_energy_ev_per_atom": -0.058, "bulk_modulus_gpa": 168.437, "shear_modulus_gpa": 72.443, "failures": ["The run was lost."], "structure_from_the_learned_potential": {"cubic_cell_side_angstrom": 10.192, "positions_angstrom": {"B": [[3.986, 1.139, 5.234], [6.366, 3.337, 4.465], [4.793, 9.354, 1.416], [6.773, 5.176, 4.963], [2.584, 6.481, 2.882], [7.028, 9.925, 6.078], [1.603, 5.542, 7.246], [1.141, 10.006, 8.248], [6.583, 4.574, 0.55], [9.192, 3.235, 6.035], [3.61, 4.559, 9.703], [1.808, 9.613, 2.489], [9.995, 0.673, 7.491], [4.462, 6.259, 6.005], [9.803, 7.88, 4.263], [9.232, 2.524, 1.712], [5.841, 1.697, 9.688], [1.408, 8.465, 9.223], [4.208, 1.317, 0.249], [2.855, 6.756, 6.836], [0.182, 9.514, 1.785], [2.64, 3.052, 7.213], [7.357, 9.19, 1.201], [9.342, 1.598, 0.045], [3.05, 9.786, 5.579], [8.296, 0.038, 7.566], [2.251, 2.461, 2.922]], "Co": [[6.973, 8.706, 7.764], [6.162, 1.324, 5.062], [9.854, 4.519, 7.572], [5.354, 5.709, 9.474], [5.943, 8.313, 10.144], [4.918, 10.166, 8.941], [7.553, 2.679, 0.299], [9.585, 6.103, 0.968], [8.649, 0.522, 1.68], [4.838, 4.508, 5.082], [3.461, 8.255, 2.33], [8.92, 8.189, 2.107], [0.669, 7.035, 6.078], [4.918, 9.867, 6.5], [0.725, 2.368, 6.624], [8.381, 4.089, 4.294], [2.217, 0.718, 4.102], [3.825, 2.554, 8.882], [7.567, 0.231, 9.607], [10.003, 9.88, 3.723], [7.039, 6.455, 1.153], [3.389, 0.656, 1.917], [1.692, 8.19, 3.997], [10.157, 9.795, 10.033], [3.689, 7.962, 5.373], [2.554, 0.249, 9.708], [0.826, 1.768, 9.041], [9.791, 8.679, 7.818], [5.982, 0.71, 1.365], [2.597, 5.765, 4.944], [0.599, 3.771, 2.444], [8.63, 8.646, 5.681], [2.611, 8.735, 7.56], [6.094, 8.206, 2.525]], "Mn": [[4.7, 2.623, 6.535], [3.747, 4.839, 7.449], [6.017, 4.605, 2.767], [3.551, 8.314, 10.08], [1.295, 7.798, 1.107], [4.67, 9.795, 3.815], [4.55, 2.397, 3.435], [2.688, 6.515, 9.046], [7.489, 9.747, 3.746], [4.742, 6.514, 3.693], [4.977, 3.312, 0.894], [6.212, 7.839, 5.479], [10.049, 3.739, 0.021], [0.471, 6.16, 3.193], [8.643, 1.145, 5.768], [2.65, 3.054, 5.047], [0.313, 6.445, 8.914], [2.547, 2.96, 0.81], [8.303, 4.445, 1.865], [6.204, 5.593, 7.088], [0.911, 1.305, 1.589], [7.902, 6.603, 3.685], [0.835, 9.721, 5.903], [4.107, 6.046, 1.248], [4.781, 7.524, 7.826], [6.03, 3.579, 8.615], [8.42, 7.922, 9.769], [8.398, 6.195, 6.408], [6.511, 1.295, 7.58], [8.727, 2.297, 8.162], [3.193, 4.4, 2.923], [1.827, 5.287, 0.879], [2.806, 0.979, 7.182], [7.149, 3.467, 6.423], [0.085, 2.135, 4.118], [0.479, 4.603, 5.26], [7.307, 2.209, 2.916], [7.994, 5.182, 9.127], [1.759, 4.079, 8.77]]}}, "structure_relaxed_by_dft": {"cubic_cell_side_angstrom": 10.147, "positions_angstrom": {"B": [[4.012, 1.141, 5.221], [6.285, 3.236, 4.54], [4.726, 9.246, 1.561], [6.827, 4.984, 4.959], [2.504, 6.529, 2.677], [7.018, 9.824, 6.087], [1.607, 5.479, 7.017], [1.122, 9.988, 8.219], [6.555, 4.647, 0.562], [9.24, 3.076, 5.952], [3.668, 4.554, 9.601], [1.648, 9.607, 2.51], [9.882, 0.576, 7.516], [4.403, 6.367, 5.949], [9.609, 7.87, 4.214], [9.171, 2.466, 1.751], [5.801, 1.628, 9.69], [1.366, 8.479, 9.212], [4.195, 1.26, 0.234], [2.833, 6.761, 6.807], [0.059, 9.484, 1.718], [2.776, 3.002, 7.165], [7.28, 9.09, 1.216], [9.244, 1.577, 0.081], [3.063, 9.861, 5.609], [8.258, 10.064, 7.561], [2.273, 2.402, 2.898]], "Co": [[6.862, 8.662, 7.783], [6.168, 1.2, 5.079], [9.887, 4.355, 7.428], [5.529, 5.92, 9.342], [5.895, 8.277, 10.083], [4.819, 10.056, 8.877], [7.459, 2.628, 0.425], [9.559, 6.127, 0.891], [8.547, 0.48, 1.647], [4.853, 4.626, 5.028], [3.262, 8.409, 2.484], [8.852, 8.095, 2.097], [0.81, 7.15, 6.087], [4.882, 9.804, 6.483], [0.788, 2.165, 6.559], [8.362, 3.991, 4.248], [2.231, 0.671, 4.07], [3.923, 2.544, 8.822], [7.475, 0.234, 9.642], [10.008, 9.791, 3.655], [7.059, 6.482, 1.133], [3.277, 0.669, 1.875], [1.575, 8.029, 3.976], [10.038, 9.801, 9.955], [3.442, 8.037, 5.376], [2.474, 0.39, 9.686], [0.79, 1.769, 8.973], [9.81, 8.598, 7.768], [5.931, 0.602, 1.396], [2.576, 5.765, 5.028], [0.652, 3.716, 2.383], [8.64, 8.657, 5.721], [2.59, 8.753, 7.613], [6.029, 8.041, 2.499]], "Mn": [[4.799, 2.685, 6.375], [3.819, 4.832, 7.342], [5.992, 4.652, 2.836], [3.469, 8.436, 0.011], [1.194, 7.845, 1.135], [4.746, 9.737, 3.831], [4.55, 2.298, 3.424], [2.735, 6.429, 8.913], [7.497, 9.595, 3.728], [4.471, 6.659, 3.726], [5.05, 3.212, 0.936], [6.154, 7.874, 5.424], [10.003, 3.68, 0.019], [0.378, 6.078, 3.202], [8.598, 1.086, 5.719], [2.621, 3.039, 5.065], [0.259, 6.377, 8.714], [2.551, 2.859, 0.695], [8.357, 4.449, 1.891], [6.252, 5.713, 6.987], [0.818, 1.282, 1.604], [7.817, 6.562, 3.694], [0.884, 9.704, 5.861], [4.257, 6.091, 1.197], [4.694, 7.61, 7.759], [6.031, 3.629, 8.673], [8.332, 7.963, 9.672], [8.552, 6.213, 6.339], [6.474, 1.199, 7.628], [8.709, 2.307, 8.19], [3.094, 4.475, 2.961], [1.747, 5.34, 0.852], [2.898, 0.975, 7.253], [7.268, 3.491, 6.423], [0.09, 2.107, 4.055], [0.555, 4.472, 5.097], [7.275, 2.095, 3.016], [8.056, 5.153, 9.081], [1.783, 4.061, 8.58]]}}, "notes_on_the_results": {"known_limit": "This method's moduli of metallic glasses are probably too high for r²SCAN, because DFT's stresses are taken along the ions' moves that a learned potential proposes. "}, "run_times": ["melt and quench on the learned potential PET-OMat-S 1.0 (with VASP's single points, to correct its pressure), 4 runs (100 atoms): 2,402 to 8,158 s each on 16 vCPUs (AMD EPYC).", "r²SCAN relaxation in VASP, 4 runs (100 atoms): 5,888 to 10,302 s each on 16 vCPUs (AMD EPYC, Intel Xeon).", "r²SCAN elastic constants in VASP (100 atoms): 3,826 s on 16 vCPUs (AMD EPYC).", "r²SCAN elastic constants in VASP, with no result, 3 runs: 451 to 778 s each on 16 vCPUs (AMD EPYC)."]}